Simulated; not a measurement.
{"property": "binding of a point defect to a dislocation", "host": "Ta", "host_structure": "bcc", "dislocation": "1/2⟨111⟩ screw dislocation", "burgers_vector": "1/2⟨111⟩, 2.84 Å long", "line": "⟨111⟩", "defect": "interstitial S", "series": ["Interstitials at the 1/2⟨111⟩ screw dislocation in Ta, by defect", "Interstitial S at the dislocations of Ta, by dislocation", "Interstitial S at the 1/2⟨111⟩ screw dislocation in bcc elements, by host"], "definition": "The defect's energy in the perfect crystal less that at its best place found at the core, each over the same cell without it, so that a positive value means attraction. The defect is defined by the atoms added and removed, and may take any shape.", "cell": "A periodic cell of 405 atoms, 8.5 Å long along the line, has two straight dislocations of opposite sign. Each lies 20 Å from the nearest other, and the cell was strained to cancel its mean normal stresses across the line, which leaves shear stresses of up to 0.2 GPa. One dislocation takes the defect.", "method": "Plane-wave PAW DFT in our DFT code, at 0 K, with no vibrations or spin–orbit coupling. Every run has a cutoff of 330 eV (the middle of its fade, and below the program's default for many elements), with our DFT code's larger frozen core for Ta, and Gaussian smearing of 0.25 eV. PBEsol relaxed the structures, at its own lattice. The values in r²SCAN and RPBE are single points on those, scaled to each one's own volume. Each supercell's energy follows our DFT code's search for lower electronic states, magnetic ones included. The reference is a perfect supercell of 216 atoms with the same length along the line. Forces are under 0.02 eV/Å, with the atoms over 11 Å across the line from the defect held, on a 1×1×2 k-mesh that is shifted by a quarter step. Half-shifted meshes of 2×2×7 and 3×3×7 in the two cells, run from the same moments with no new search, change PBEsol's binding by -0.02 eV, which is added to each method's value. They also decide between places within 0.08 eV.", "search": "At the core the learned potential PET-MAD made 79 relaxations, from unlike hollows and other places and from random leaps. DFT relaxed 1 structures: the lowest of those. The perfect crystal was searched likewise, with 1 in DFT.", "known_errors": "This kind of calculation narrowly missed its check against measurements. r²SCAN gave 9 of 13 bindings within a factor of 1.5 (median error 18%), while H in Al, N in Fe, O in Ta and Ag in Al were 36 to 70% too weak. Differences between like cases had 13 of 16 signs right, but a median error of 53%, where 50% was allowed. That covers only the hosts Al, Fe, Ni, Cu, Ag, Ta and W. In a test with embedded-atom potentials, this cell bound a vacancy 1% more strongly in W and 7% more strongly in Fe than a cell over twice as wide. In 5 DFT repeats, a line at least half as long again changed the binding by 0.015 eV (3%) on average. In 11 random cases, a search twice as wide and from another seed changed none by over 0.03 eV (3%). On nine bindings in Al, Cu, Mo and W, eight of them in smaller cells, r²SCAN in VASP differed by 0.012 eV (2%) on average, and by at most 0.035 eV (9%). On 27 in Al, Nb and Ta it differed by 0.029 eV (4%) on average, and most for Fe, whose moments differed too: by 0.12 eV (14%) in Ta, and by 0.23 eV in Nb, where our DFT code found no binding. In 58 tests of r²SCAN, PBEsol and RPBE on small cells, these settings gave forces within 0.5% of those at 600 eV with the default cores.", "binding_energy_eV": {"PBEsol": 0.83, "r²SCAN": 0.75, "RPBE": 0.78}, "agreement": "All find attraction. They span 0.08 eV, or 10% of their mean size.", "structures_in_PBEsol": {"about": "Of the main states. Atoms are given in Å from the guest, with z along the line, and at the core y normal to {110}. The crystal's nearest neighbours are 2.84 Å apart. An interstitial's clean site is the six nearest atoms of the clean cell. A Löwdin charge depends on its basis, and suits only a comparison of the two places.", "clean_core": {"atoms_unlike_the_crystal's_by_common_neighbour_analysis_in_2.84_ang_of_line": {"other": 3}}, "at_the_core": {"ang_from_the_core's_middle": 1.2, "clean_site's_Voronoi_volume_percent_over_the_crystal's": 1.8, "nearest_atoms": "6 Ta at 2.34–2.40 Å", "host_atoms_that_moved_over_0.3_bonds": 0, "Lowdin_charge_e": 0.25, "moment_added_to_the_cell_muB": 0.0, "atoms": ["S 0.00 0.00 0.00", "Ta 0.14 -1.86 -1.40", "Ta -1.54 1.05 1.41", "Ta -1.38 0.91 -1.71", "Ta 0.11 -1.64 1.72", "Ta 1.59 0.96 1.51", "Ta 1.62 0.88 -1.54", "Ta -2.56 -1.48 0.01", "Ta 0.09 3.17 -0.08", "Ta 2.79 -1.52 0.06", "Ta -2.59 -1.50 -2.84", "Ta -2.59 -1.50 2.86", "Ta -4.06 0.87 0.52", "Ta -1.28 -3.96 -0.52", "Ta -2.66 3.20 -0.65", "Ta 1.44 -3.90 0.65", "Ta 0.08 3.18 2.78", "Ta 2.79 -1.54 -2.80"]}, "in_the_perfect_crystal": {"nearest_atoms": "6 Ta at 2.22–2.39 Å", "host_atoms_that_moved_over_0.3_bonds": 0, "Lowdin_charge_e": 0.3, "moment_added_to_the_cell_muB": 0.0, "atoms": ["S 0.00 0.00 0.00", "Ta 1.81 0.01 -1.28", "Ta -1.81 -0.01 1.28", "Ta 1.39 0.00 1.91", "Ta -1.39 0.00 -1.91", "Ta 0.00 2.39 0.00", "Ta 0.00 -2.39 0.00", "Ta -0.02 -2.34 2.86", "Ta 0.02 2.34 -2.86", "Ta -0.02 2.34 2.86", "Ta 0.02 -2.34 -2.86", "Ta 2.72 -2.34 0.92", "Ta 2.72 2.34 0.91", "Ta -2.72 2.34 -0.92", "Ta -2.72 -2.34 -0.92", "Ta -1.38 0.00 3.90", "Ta 1.38 0.00 -3.90", "Ta -2.77 2.42 1.97", "Ta 2.77 -2.42 -1.97", "Ta 4.17 0.00 0.00", "Ta -4.17 0.00 0.00", "Ta 2.78 2.42 -1.97", "Ta -2.78 -2.42 1.97"]}}, "run_times": ["PBEsol relaxation of the host alone in the dipole's cell, with a search for lower electronic states, in our DFT code (405 atoms): 93 s on one H100.", "a search of a defect's sites and shapes, with the learned potential PET-MAD, 2 runs (216 to 405 atoms): 225 to 386 s each on 16 vCPUs (AMD EPYC).", "PBEsol relaxation of the defect in the dipole's cell, with a search for lower electronic states, in our DFT code (406 atoms): 85 s on one H100.", "PBEsol single point of the host alone in the dipole's cell, on a finer mesh, in our DFT code (405 atoms): 29 s on one H200.", "PBEsol single point of the defect in the dipole's cell, on a finer mesh, in our DFT code (406 atoms): 30 s on one H100.", "r²SCAN single point of the defect in the dipole's cell, with a search for lower electronic states, in our DFT code (406 atoms): 127 s on one H100.", "r²SCAN single point of the host alone in the dipole's cell, with a search for lower electronic states, in our DFT code (405 atoms): 117 s on one H200.", "RPBE single point of the defect in the dipole's cell, with a search for lower electronic states, in our DFT code (406 atoms): 69 s on one H100.", "RPBE single point of the host alone in the dipole's cell, with a search for lower electronic states, in our DFT code (405 atoms): 63 s on one H200.", "PBEsol relaxation of the host alone in the perfect supercell, with a search for lower electronic states, in our DFT code (216 atoms): 680 s on 16 vCPUs (AMD EPYC).", "PBEsol relaxation of the defect in the perfect supercell, with a search for lower electronic states, in our DFT code (217 atoms): 29 s on one H100.", "PBEsol single point of the host alone in the perfect supercell, on a finer mesh, in our DFT code (216 atoms): 20 s on one H200.", "PBEsol single point of the defect in the perfect supercell, on a finer mesh, in our DFT code (217 atoms): 19 s on one H100.", "r²SCAN single point of the defect in the perfect supercell, with a search for lower electronic states, in our DFT code (217 atoms): 41 s on one H100.", "r²SCAN single point of the host alone in the perfect supercell, with a search for lower electronic states, in our DFT code (216 atoms): 1,587 s on 16 vCPUs (AMD EPYC).", "RPBE single point of the defect in the perfect supercell, with a search for lower electronic states, in our DFT code (217 atoms): 25 s on one H100.", "RPBE single point of the host alone in the perfect supercell, with a search for lower electronic states, in our DFT code (216 atoms): 688 s on 16 vCPUs (AMD EPYC)."]}